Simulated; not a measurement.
{"series": "Paramagnetic pairs with a vacancy of Hf in hafnon, HfSiO₄, at the charge -1", "what_changes": "its partner (a small v is a vacancy)", "about": "These values are gathered from the members' own records, and the series may have further members that aren't given here. A pair of members is compared in the methods that have both. The methods disagree on it if two put it in opposite orders, each by more than any stated margin, and it's otherwise too close to tell if one is within that margin. Signs are counted likewise. A percentage is null where the mean size is within the margin. Agreement between methods doesn't show that they're right.", "quantities": [{"quantity": "the principal hyperfine coupling of ¹⁷⁷Hf, for the shell and along the axis where it's largest in HSE06, in MHz", "methods_and_checks": ["These are calculated by DFT in VASP, in HSE06, a dielectric-dependent PBE0, r²SCAN and PBEsol, all at HSE06's static structure, with no spin–orbit coupling. Even in the hybrids, a small isotropic part can be off by tens of per cent or more for that reason, as each record's tests on radicals show. Each cell has one k-point. For the same spin density a coupling goes as 1/S. Against measured couplings, HSE06's median error in size was 7% for nuclei other than transition-metal guests' own, which passed our check, and 39% for those, which missed it: d³ and d⁵ ions were too small, and the d⁷ and d⁸ ions of Co, Ni and Cu too large."], "members": [{"member": "Si_Hf, S = 1/2", "HSE06": -12.8, "DD-PBE0": -12.8, "r²SCAN": -12.7, "PBEsol": -10.8}, {"member": "Ti_Hf, S = 1/2", "note": "never the lowest charge", "HSE06": -13.5, "DD-PBE0": -13.5, "r²SCAN": -13.7, "PBEsol": -12.2}], "agreement": {"margin": 1.0, "all methods": {"on_each_member's_sign": {"agree": 2, "disagree": 0}, "on_each_pair's_order": {"agree": 0, "disagree": 0, "too_close_to_tell": 1}}, "DD-PBE0 against HSE06": {"on_each_member's_sign": {"agree": 2, "disagree": 0}, "on_each_pair's_order": {"agree": 0, "disagree": 0, "too_close_to_tell": 1}, "mean_difference": 0.0, "mean_absolute_difference_as_percent_of_the_mean_size": 0.0, "mean_absolute_difference_in_changes_between_members_as_percent_of_their_mean_size": null}, "r²SCAN against HSE06": {"on_each_member's_sign": {"agree": 2, "disagree": 0}, "on_each_pair's_order": {"agree": 0, "disagree": 0, "too_close_to_tell": 1}, "mean_difference": -0.05, "mean_absolute_difference_as_percent_of_the_mean_size": 1.1, "mean_absolute_difference_in_changes_between_members_as_percent_of_their_mean_size": null}, "PBEsol against HSE06": {"on_each_member's_sign": {"agree": 2, "disagree": 0}, "on_each_pair's_order": {"agree": 0, "disagree": 0, "too_close_to_tell": 1}, "mean_difference": 1.65, "mean_absolute_difference_as_percent_of_the_mean_size": 12.5, "mean_absolute_difference_in_changes_between_members_as_percent_of_their_mean_size": null}}}, {"quantity": "the principal hyperfine coupling of ¹⁷O, for the shell and along the axis where it's largest in HSE06, in MHz", "methods_and_checks": ["These are calculated by DFT in VASP, in HSE06, a dielectric-dependent PBE0, r²SCAN and PBEsol, all at HSE06's static structure, with no spin–orbit coupling. Even in the hybrids, a small isotropic part can be off by tens of per cent or more for that reason, as each record's tests on radicals show. Each cell has one k-point. For the same spin density a coupling goes as 1/S. Against measured couplings, HSE06's median error in size was 7% for nuclei other than transition-metal guests' own, which passed our check, and 39% for those, which missed it: d³ and d⁵ ions were too small, and the d⁷ and d⁸ ions of Co, Ni and Cu too large."], "members": [{"member": "Si_Hf, S = 1/2", "HSE06": -301.0, "DD-PBE0": -305.0, "r²SCAN": -321.0, "PBEsol": -193.0}, {"member": "Ti_Hf, S = 1/2", "note": "never the lowest charge", "HSE06": -302.0, "DD-PBE0": -306.0, "r²SCAN": -325.0, "PBEsol": -201.0}], "agreement": {"margin": 1.0, "all methods": {"on_each_member's_sign": {"agree": 2, "disagree": 0}, "on_each_pair's_order": {"agree": 0, "disagree": 0, "too_close_to_tell": 1}}, "DD-PBE0 against HSE06": {"on_each_member's_sign": {"agree": 2, "disagree": 0}, "on_each_pair's_order": {"agree": 0, "disagree": 0, "too_close_to_tell": 1}, "mean_difference": -4.0, "mean_absolute_difference_as_percent_of_the_mean_size": 1.3, "mean_absolute_difference_in_changes_between_members_as_percent_of_their_mean_size": null}, "r²SCAN against HSE06": {"on_each_member's_sign": {"agree": 2, "disagree": 0}, "on_each_pair's_order": {"agree": 0, "disagree": 0, "too_close_to_tell": 1}, "mean_difference": -21.5, "mean_absolute_difference_as_percent_of_the_mean_size": 7.1, "mean_absolute_difference_in_changes_between_members_as_percent_of_their_mean_size": null}, "PBEsol against HSE06": {"on_each_member's_sign": {"agree": 2, "disagree": 0}, "on_each_pair's_order": {"agree": 0, "disagree": 0, "too_close_to_tell": 1}, "mean_difference": 104.0, "mean_absolute_difference_as_percent_of_the_mean_size": 34.7, "mean_absolute_difference_in_changes_between_members_as_percent_of_their_mean_size": null}}}, {"quantity": "the principal hyperfine coupling of ²⁹Si, for the shell and along the axis where it's largest in HSE06, in MHz", "methods_and_checks": ["These are calculated by DFT in VASP, in HSE06, a dielectric-dependent PBE0, r²SCAN and PBEsol, all at HSE06's static structure, with no spin–orbit coupling. Even in the hybrids, a small isotropic part can be off by tens of per cent or more for that reason, as each record's tests on radicals show. Each cell has one k-point. For the same spin density a coupling goes as 1/S. Against measured couplings, HSE06's median error in size was 7% for nuclei other than transition-metal guests' own, which passed our check, and 39% for those, which missed it: d³ and d⁵ ions were too small, and the d⁷ and d⁸ ions of Co, Ni and Cu too large."], "members": [{"member": "Si_Hf, S = 1/2", "HSE06": 34.2, "DD-PBE0": 34.2, "r²SCAN": 34.6, "PBEsol": 27.7}, {"member": "Ti_Hf, S = 1/2", "note": "never the lowest charge", "HSE06": 34.3, "DD-PBE0": 34.4, "r²SCAN": 34.6, "PBEsol": 28.2}], "agreement": {"margin": 1.0, "all methods": {"on_each_member's_sign": {"agree": 2, "disagree": 0}, "on_each_pair's_order": {"agree": 0, "disagree": 0, "too_close_to_tell": 1}}, "DD-PBE0 against HSE06": {"on_each_member's_sign": {"agree": 2, "disagree": 0}, "on_each_pair's_order": {"agree": 0, "disagree": 0, "too_close_to_tell": 1}, "mean_difference": 0.05, "mean_absolute_difference_as_percent_of_the_mean_size": 0.1, "mean_absolute_difference_in_changes_between_members_as_percent_of_their_mean_size": null}, "r²SCAN against HSE06": {"on_each_member's_sign": {"agree": 2, "disagree": 0}, "on_each_pair's_order": {"agree": 0, "disagree": 0, "too_close_to_tell": 1}, "mean_difference": 0.35, "mean_absolute_difference_as_percent_of_the_mean_size": 1.0, "mean_absolute_difference_in_changes_between_members_as_percent_of_their_mean_size": null}, "PBEsol against HSE06": {"on_each_member's_sign": {"agree": 2, "disagree": 0}, "on_each_pair's_order": {"agree": 0, "disagree": 0, "too_close_to_tell": 1}, "mean_difference": -6.3, "mean_absolute_difference_as_percent_of_the_mean_size": 18.4, "mean_absolute_difference_in_changes_between_members_as_percent_of_their_mean_size": null}}}]}